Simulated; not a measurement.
{"series": "added HCl, on bare amorphous InGaZnO₄", "what_changes": "the coverage", "about": "These values are gathered from the members' own records, and the series may have further members that aren't given here. A pair of members is compared in the methods that have both. The methods disagree on it if two put it in opposite orders, each by more than any stated margin, and it's otherwise too close to tell if one is within that margin. Signs are counted likewise. A percentage is null where the mean size is within the margin. Agreement between methods doesn't show that they're right.", "quantities": [{"quantity": "the mean energy of HCl(g) → HCl(surface, split or whole), in eV", "methods_and_checks": ["r²SCAN+rVV10, on the lowest structures that a search on learned potentials and DFT's relaxations found. A mean or a change counts from the starting surface. RPBE, rev-vdW-DF2 and HSE06 are single points on the r²SCAN+rVV10 structures and lattice, and of those only rev-vdW-DF2 has dispersion. The cell keeps the untreated lattice, so a modified layer can be strained. Energies have no zero-point, thermal or spin–orbit terms, and none is a barrier. These values haven't been checked against measurements."], "members": [{"member": "0.9 per nm²", "note": "The added atoms lie on the surface, and break none of its back bonds. Still whole: 0 of the 1 HCl.", "r²SCAN+rVV10": -2.62, "RPBE": -1.84, "rev-vdW-DF2": -2.29, "HSE06": -2.36}, {"member": "1.7 per nm²", "note": "Back bonds broken in the cell: 1. Added atoms that lie beneath a neighbour, other than H on N, O or a halogen: 0. Still whole: 0 of the 2 HCl.", "r²SCAN+rVV10": -2.41, "RPBE": -1.71, "rev-vdW-DF2": -2.1, "HSE06": -2.2}, {"member": "3.4 per nm²", "note": "Back bonds broken in the cell: 4. Added atoms that lie beneath a neighbour, other than H on N, O or a halogen: 0. Atoms other than H, N, O, S and halogens that lie over 1.2 Å from the starting places that they best match: 1 Zn (up to 1.6 Å). Still whole: 0 of the 4 HCl. New bonds among the surface's own atoms: 2 In–O, 2 Ga–O and 1 Zn–O.", "r²SCAN+rVV10": -2.44, "RPBE": -1.62, "rev-vdW-DF2": -2.13, "HSE06": -2.11}, {"member": "6.0 per nm²", "note": "Back bonds broken in the cell: 8. Added atoms that lie beneath a neighbour, other than H on N, O or a halogen: 0. Atoms other than H, N, O, S and halogens that lie over 1.2 Å from the starting places that they best match: 2 Zn (up to 1.7 Å). Still whole: 0 of the 7 HCl. New bonds among the surface's own atoms: 2 In–O, 1 Zn–O and 1 Ga–O. Formed, and still on the surface: 1 H₂O.", "r²SCAN+rVV10": -1.98, "RPBE": -1.28, "rev-vdW-DF2": -1.76, "HSE06": -1.7}, {"member": "7.7 per nm²", "note": "Back bonds broken in the cell: 15. Added atoms that lie beneath a neighbour, other than H on N, O or a halogen: 1. Atoms other than H, N, O, S and halogens that lie over 1.2 Å from the starting places that they best match: 1 Ga (up to 1.2 Å), 1 In (up to 4.1 Å) and 3 Zn (up to 5.6 Å; 3 lifted by over 1.5 Å, and at most 2.7). Still whole: 0 of the 9 HCl. New bonds among the surface's own atoms: 3 In–O, 3 Ga–O and 4 Zn–O.", "r²SCAN+rVV10": -1.79, "RPBE": -1.07, "rev-vdW-DF2": -1.57, "HSE06": -1.5}, {"member": "12.0 per nm²", "note": "Back bonds broken in the cell: 19. Added atoms that lie beneath a neighbour, other than H on N, O or a halogen: 6. Atoms other than H, N, O, S and halogens that lie over 1.2 Å from the starting places that they best match: 1 Ga (up to 2.0 Å), 1 In (up to 6.6 Å; 1 lifted by over 1.5 Å, and at most 4.4) and 3 Zn (up to 7.2 Å; 3 lifted by over 1.5 Å, and at most 5.7). Still whole: 0 of the 14 HCl. New bonds among the surface's own atoms: 1 In–O, 2 Zn–O and 2 Ga–O. Formed, and still on the surface: 3 H₂O (2 bonded to an atom of the surface).", "r²SCAN+rVV10": -1.54, "RPBE": -1.06, "rev-vdW-DF2": -1.39, "HSE06": -1.38}], "agreement": {"margin": 0.03, "all methods": {"on_each_member's_sign": {"agree": 6, "disagree": 0}, "on_each_pair's_order": {"agree": 13, "disagree": 0, "too_close_to_tell": 2}}, "RPBE against r²SCAN+rVV10": {"on_each_member's_sign": {"agree": 6, "disagree": 0}, "on_each_pair's_order": {"agree": 13, "disagree": 0, "too_close_to_tell": 2}, "mean_difference": 0.7, "mean_absolute_difference_as_percent_of_the_mean_size": 32.9, "mean_absolute_difference_in_changes_between_members_as_percent_of_their_mean_size": 25.2}, "rev-vdW-DF2 against r²SCAN+rVV10": {"on_each_member's_sign": {"agree": 6, "disagree": 0}, "on_each_pair's_order": {"agree": 14, "disagree": 0, "too_close_to_tell": 1}, "mean_difference": 0.257, "mean_absolute_difference_as_percent_of_the_mean_size": 12.1, "mean_absolute_difference_in_changes_between_members_as_percent_of_their_mean_size": 16.2}, "HSE06 against r²SCAN+rVV10": {"on_each_member's_sign": {"agree": 6, "disagree": 0}, "on_each_pair's_order": {"agree": 14, "disagree": 0, "too_close_to_tell": 1}, "mean_difference": 0.255, "mean_absolute_difference_as_percent_of_the_mean_size": 12.0, "mean_absolute_difference_in_changes_between_members_as_percent_of_their_mean_size": 14.3}}}, {"quantity": "the rise of the vacuum level over the slab's inside, in eV", "methods_and_checks": [{"for": ["0.9 per nm²"], "about": "r²SCAN+rVV10, on the lowest structures that a search on learned potentials and DFT's relaxations found. A mean or a change counts from the starting surface. RPBE, rev-vdW-DF2 and HSE06 are single points on the r²SCAN+rVV10 structures and lattice, and of those only rev-vdW-DF2 has dispersion. The cell keeps the untreated lattice, so a modified layer can be strained. Energies have no zero-point, thermal or spin–orbit terms, and none is a barrier. These values haven't been checked against measurements."}, {"for": ["1.7 per nm²", "3.4 per nm²", "6.0 per nm²", "7.7 per nm²", "12.0 per nm²"], "about": "r²SCAN+rVV10, on the lowest structures that a search on learned potentials and DFT's relaxations found. A mean or a change counts from the starting surface. RPBE, rev-vdW-DF2 and HSE06 are single points on the r²SCAN+rVV10 structures and lattice, and of those only rev-vdW-DF2 has dispersion. The cell keeps the untreated lattice, so a modified layer can be strained. Energies have no zero-point, thermal or spin–orbit terms, and none is a barrier. These values haven't been checked against measurements. A rebuilt layer's shift of levels depends on the structure that its search ended in, which all the methods share. In 76 such layers a second search moved it by a mean 22% (0.24 eV) in r²SCAN+rVV10, and by up to 2 eV, with a change of sign. It moved 78 plain overlayers' shifts by a mean 4%, and seven of those by 0.05 to 0.5 eV."}], "members": [{"member": "0.9 per nm²", "r²SCAN+rVV10": -0.1, "RPBE": -0.08, "rev-vdW-DF2": -0.09, "HSE06": -0.1}, {"member": "1.7 per nm²", "r²SCAN+rVV10": 0.21, "RPBE": 0.24, "rev-vdW-DF2": 0.2, "HSE06": 0.23}, {"member": "3.4 per nm²", "r²SCAN+rVV10": -0.32, "RPBE": -0.23, "rev-vdW-DF2": -0.31, "HSE06": -0.33}, {"member": "6.0 per nm²", "r²SCAN+rVV10": 0.38, "RPBE": 0.46, "rev-vdW-DF2": 0.34, "HSE06": 0.42}, {"member": "7.7 per nm²", "r²SCAN+rVV10": 0.45, "RPBE": 0.48, "rev-vdW-DF2": 0.39, "HSE06": 0.46}, {"member": "12.0 per nm²", "r²SCAN+rVV10": 0.45, "RPBE": 0.51, "rev-vdW-DF2": 0.4, "HSE06": 0.5}], "agreement": {"margin": 0.03, "all methods": {"on_each_member's_sign": {"agree": 6, "disagree": 0}, "on_each_pair's_order": {"agree": 13, "disagree": 0, "too_close_to_tell": 2}}, "RPBE against r²SCAN+rVV10": {"on_each_member's_sign": {"agree": 6, "disagree": 0}, "on_each_pair's_order": {"agree": 13, "disagree": 0, "too_close_to_tell": 2}, "mean_difference": 0.0517, "mean_absolute_difference_as_percent_of_the_mean_size": 16.2, "mean_absolute_difference_in_changes_between_members_as_percent_of_their_mean_size": 9.3}, "rev-vdW-DF2 against r²SCAN+rVV10": {"on_each_member's_sign": {"agree": 6, "disagree": 0}, "on_each_pair's_order": {"agree": 14, "disagree": 0, "too_close_to_tell": 1}, "mean_difference": -0.0233, "mean_absolute_difference_as_percent_of_the_mean_size": 9.4, "mean_absolute_difference_in_changes_between_members_as_percent_of_their_mean_size": 9.9}, "HSE06 against r²SCAN+rVV10": {"on_each_member's_sign": {"agree": 6, "disagree": 0}, "on_each_pair's_order": {"agree": 14, "disagree": 0, "too_close_to_tell": 1}, "mean_difference": 0.0183, "mean_absolute_difference_as_percent_of_the_mean_size": 6.8, "mean_absolute_difference_in_changes_between_members_as_percent_of_their_mean_size": 7.6}}}, {"quantity": "the energy to take off ZnCl₂(g), in eV", "methods_and_checks": ["r²SCAN+rVV10. Each value is one local removal from the lowest structure that a search found, with ligands from within 5 Å. What stays behind was only relaxed, so a value is an upper bound, and can jump by several eV between members with the atom that was within reach and how well its hole heals. All the methods share those structures, so their agreement doesn't make such a jump a trend in etching. None has been checked against a measurement. RPBE, rev-vdW-DF2 and HSE06 are single points on the r²SCAN+rVV10 structures and lattice, and of those only rev-vdW-DF2 has dispersion. The cell keeps the untreated lattice, so a modified layer can be strained. Energies have no zero-point, thermal or spin–orbit terms, and none is a barrier."], "members": [{"member": "1.7 per nm²", "note": "Bonds cut: 1 Ga–Cl, 3 Zn–O and 1 Zn–Cl. It had 1 of its 2 ligands, and took 1 from other atoms.", "r²SCAN+rVV10": 3.57, "RPBE": 1.9, "rev-vdW-DF2": 2.96, "HSE06": 2.82}, {"member": "3.4 per nm²", "note": "Bonds cut: 3 Zn–O, 1 In–Cl and 1 Zn–Cl. It had 1 of its 2 ligands, and took 1 from other atoms.", "r²SCAN+rVV10": 4.11, "RPBE": 2.45, "rev-vdW-DF2": 3.49, "HSE06": 3.31}, {"member": "6.0 per nm²", "note": "Bonds cut: 3 Zn–O, 1 Zn–Cl and 1 Ga–Cl. It had 1 of its 2 ligands, and took 1 from other atoms. With the rest in its lowest known form it would be 2.48 eV in r²SCAN+rVV10.", "r²SCAN+rVV10": 2.63, "RPBE": 0.62, "rev-vdW-DF2": 2.08, "HSE06": 1.58}, {"member": "7.7 per nm²", "note": "Bonds cut: 1 Zn–O and 2 Zn–Cl. It had 2 of its 2 ligands already.", "r²SCAN+rVV10": 2.18, "RPBE": 0.57, "rev-vdW-DF2": 1.75, "HSE06": 1.39}, {"member": "12.0 per nm²", "note": "Bonds cut: 3 Zn–Cl. It had 2 of its 2 ligands already.", "r²SCAN+rVV10": 2.2, "RPBE": 1.05, "rev-vdW-DF2": 1.86, "HSE06": 1.6}], "agreement": {"margin": 0.03, "all methods": {"on_each_member's_sign": {"agree": 5, "disagree": 0}, "on_each_pair's_order": {"agree": 8, "disagree": 1, "too_close_to_tell": 1}}, "RPBE against r²SCAN+rVV10": {"on_each_member's_sign": {"agree": 5, "disagree": 0}, "on_each_pair's_order": {"agree": 8, "disagree": 1, "too_close_to_tell": 1}, "mean_difference": -1.62, "mean_absolute_difference_as_percent_of_the_mean_size": 55.1, "mean_absolute_difference_in_changes_between_members_as_percent_of_their_mean_size": 34.0}, "rev-vdW-DF2 against r²SCAN+rVV10": {"on_each_member's_sign": {"agree": 5, "disagree": 0}, "on_each_pair's_order": {"agree": 9, "disagree": 0, "too_close_to_tell": 1}, "mean_difference": -0.51, "mean_absolute_difference_as_percent_of_the_mean_size": 17.4, "mean_absolute_difference_in_changes_between_members_as_percent_of_their_mean_size": 14.1}, "HSE06 against r²SCAN+rVV10": {"on_each_member's_sign": {"agree": 5, "disagree": 0}, "on_each_pair's_order": {"agree": 8, "disagree": 0, "too_close_to_tell": 2}, "mean_difference": -0.798, "mean_absolute_difference_as_percent_of_the_mean_size": 27.2, "mean_absolute_difference_in_changes_between_members_as_percent_of_their_mean_size": 18.2}}}, {"quantity": "the energy to take off H₂O(g), in eV", "methods_and_checks": ["r²SCAN+rVV10. Each value is one local removal from the lowest structure that a search found, with ligands from within 5 Å. What stays behind was only relaxed, so a value is an upper bound, and can jump by several eV between members with the atom that was within reach and how well its hole heals. All the methods share those structures, so their agreement doesn't make such a jump a trend in etching. None has been checked against a measurement. RPBE, rev-vdW-DF2 and HSE06 are single points on the r²SCAN+rVV10 structures and lattice, and of those only rev-vdW-DF2 has dispersion. The cell keeps the untreated lattice, so a modified layer can be strained. Energies have no zero-point, thermal or spin–orbit terms, and none is a barrier."], "members": [{"member": "1.7 per nm²", "note": "Bonds cut: 1 Ga–O and 1 O–H. It had 1 of its 2 ligands, and took 1 from other atoms. With the rest in its lowest known form it would be 1.77 eV in r²SCAN+rVV10.", "r²SCAN+rVV10": 2.39, "RPBE": 1.6, "rev-vdW-DF2": 2.09, "HSE06": 2.14}, {"member": "3.4 per nm²", "note": "Bonds cut: 1 In–O, 1 Ga–O and 1 O–H. It had 1 of its 2 ligands, and took 1 from other atoms.", "r²SCAN+rVV10": 2.03, "RPBE": 1.14, "rev-vdW-DF2": 1.69, "HSE06": 1.63}, {"member": "6.0 per nm²", "note": "Bonds cut: none. It had 2 of its 2 ligands already.", "r²SCAN+rVV10": 0.82, "RPBE": 0.42, "rev-vdW-DF2": 0.76, "HSE06": 0.64}, {"member": "7.7 per nm²", "note": "Bonds cut: 1 Zn–O, 2 Ga–O and 1 O–H. It had 1 of its 2 ligands, and took 1 from other atoms.", "r²SCAN+rVV10": 1.61, "RPBE": 0.64, "rev-vdW-DF2": 1.28, "HSE06": 1.26}, {"member": "12.0 per nm²", "note": "Bonds cut: 1 Zn–O. It had 2 of its 2 ligands already.", "r²SCAN+rVV10": 1.08, "RPBE": 0.63, "rev-vdW-DF2": 0.98, "HSE06": 0.86}], "agreement": {"margin": 0.03, "all methods": {"on_each_member's_sign": {"agree": 5, "disagree": 0}, "on_each_pair's_order": {"agree": 9, "disagree": 0, "too_close_to_tell": 1}}, "RPBE against r²SCAN+rVV10": {"on_each_member's_sign": {"agree": 5, "disagree": 0}, "on_each_pair's_order": {"agree": 9, "disagree": 0, "too_close_to_tell": 1}, "mean_difference": -0.7, "mean_absolute_difference_as_percent_of_the_mean_size": 44.1, "mean_absolute_difference_in_changes_between_members_as_percent_of_their_mean_size": 38.6}, "rev-vdW-DF2 against r²SCAN+rVV10": {"on_each_member's_sign": {"agree": 5, "disagree": 0}, "on_each_pair's_order": {"agree": 10, "disagree": 0}, "mean_difference": -0.226, "mean_absolute_difference_as_percent_of_the_mean_size": 14.2, "mean_absolute_difference_in_changes_between_members_as_percent_of_their_mean_size": 19.3}, "HSE06 against r²SCAN+rVV10": {"on_each_member's_sign": {"agree": 5, "disagree": 0}, "on_each_pair's_order": {"agree": 10, "disagree": 0}, "mean_difference": -0.28, "mean_absolute_difference_as_percent_of_the_mean_size": 17.7, "mean_absolute_difference_in_changes_between_members_as_percent_of_their_mean_size": 13.9}}}, {"quantity": "the energy to take off GaCl₃(g), in eV", "methods_and_checks": ["r²SCAN+rVV10. Each value is one local removal from the lowest structure that a search found, with ligands from within 5 Å. What stays behind was only relaxed, so a value is an upper bound, and can jump by several eV between members with the atom that was within reach and how well its hole heals. All the methods share those structures, so their agreement doesn't make such a jump a trend in etching. None has been checked against a measurement. RPBE, rev-vdW-DF2 and HSE06 are single points on the r²SCAN+rVV10 structures and lattice, and of those only rev-vdW-DF2 has dispersion. The cell keeps the untreated lattice, so a modified layer can be strained. Energies have no zero-point, thermal or spin–orbit terms, and none is a barrier."], "members": [{"member": "3.4 per nm²", "note": "Bonds cut: 3 Ga–O, 1 Ga–Cl and 2 Zn–Cl. It had 1 of its 3 ligands, and took 2 from other atoms.", "r²SCAN+rVV10": 5.47, "RPBE": 3.82, "rev-vdW-DF2": 4.88, "HSE06": 4.81}, {"member": "6.0 per nm²", "note": "Bonds cut: 2 Ga–O and 2 Zn–Cl. It had 2 of its 3 ligands, and took 1 from other atoms.", "r²SCAN+rVV10": 3.7, "RPBE": 1.28, "rev-vdW-DF2": 3.11, "HSE06": 2.45}, {"member": "7.7 per nm²", "note": "Bonds cut: 5 Ga–O, 1 Ga–Cl, 2 In–Cl and 2 Zn–Cl. It had 1 of its 3 ligands, but by the net change it left 1 of those behind, and took 3 from other atoms.", "r²SCAN+rVV10": 4.19, "RPBE": 1.97, "rev-vdW-DF2": 3.6, "HSE06": 3.1}, {"member": "12.0 per nm²", "note": "Bonds cut: 3 Ga–O, 1 Ga–Cl, 1 In–Cl and 2 Zn–Cl. It had 1 of its 3 ligands, and took 2 from other atoms.", "r²SCAN+rVV10": 3.35, "RPBE": 1.18, "rev-vdW-DF2": 2.88, "HSE06": 2.26}], "agreement": {"margin": 0.03, "all methods": {"on_each_member's_sign": {"agree": 4, "disagree": 0}, "on_each_pair's_order": {"agree": 6, "disagree": 0}}, "RPBE against r²SCAN+rVV10": {"on_each_member's_sign": {"agree": 4, "disagree": 0}, "on_each_pair's_order": {"agree": 6, "disagree": 0}, "mean_difference": -2.12, "mean_absolute_difference_as_percent_of_the_mean_size": 50.6, "mean_absolute_difference_in_changes_between_members_as_percent_of_their_mean_size": 34.5}, "rev-vdW-DF2 against r²SCAN+rVV10": {"on_each_member's_sign": {"agree": 4, "disagree": 0}, "on_each_pair's_order": {"agree": 6, "disagree": 0}, "mean_difference": -0.56, "mean_absolute_difference_as_percent_of_the_mean_size": 13.4, "mean_absolute_difference_in_changes_between_members_as_percent_of_their_mean_size": 5.3}, "HSE06 against r²SCAN+rVV10": {"on_each_member's_sign": {"agree": 4, "disagree": 0}, "on_each_pair's_order": {"agree": 6, "disagree": 0}, "mean_difference": -1.02, "mean_absolute_difference_as_percent_of_the_mean_size": 24.5, "mean_absolute_difference_in_changes_between_members_as_percent_of_their_mean_size": 25.8}}}, {"quantity": "the energy to take off InCl₃(g), in eV", "methods_and_checks": ["r²SCAN+rVV10. Each value is one local removal from the lowest structure that a search found, with ligands from within 5 Å. What stays behind was only relaxed, so a value is an upper bound, and can jump by several eV between members with the atom that was within reach and how well its hole heals. All the methods share those structures, so their agreement doesn't make such a jump a trend in etching. None has been checked against a measurement. RPBE, rev-vdW-DF2 and HSE06 are single points on the r²SCAN+rVV10 structures and lattice, and of those only rev-vdW-DF2 has dispersion. The cell keeps the untreated lattice, so a modified layer can be strained. Energies have no zero-point, thermal or spin–orbit terms, and none is a barrier."], "members": [{"member": "6.0 per nm²", "note": "Bonds cut: 4 In–O, 1 Ga–Cl and 1 Zn–Cl. It had 1 of its 3 ligands, and took 2 from other atoms. With the rest in its lowest known form it would be 4.17 eV in r²SCAN+rVV10.", "r²SCAN+rVV10": 4.71, "RPBE": 2.26, "rev-vdW-DF2": 3.95, "HSE06": 3.51}, {"member": "7.7 per nm²", "note": "Bonds cut: 2 In–O, 1 In–Cl and 1 Zn–Cl. It had 2 of its 3 ligands, and took 1 from other atoms. With the rest in its lowest known form it would be 3.20 eV in r²SCAN+rVV10.", "r²SCAN+rVV10": 4.39, "RPBE": 1.89, "rev-vdW-DF2": 3.8, "HSE06": 3.0}, {"member": "12.0 per nm²", "note": "Bonds cut: 2 In–Cl and 1 Zn–Cl. It had 3 of its 3 ligands already.", "r²SCAN+rVV10": 2.26, "RPBE": 0.95, "rev-vdW-DF2": 1.91, "HSE06": 1.49}], "agreement": {"margin": 0.03, "all methods": {"on_each_member's_sign": {"agree": 3, "disagree": 0}, "on_each_pair's_order": {"agree": 3, "disagree": 0}}, "RPBE against r²SCAN+rVV10": {"on_each_member's_sign": {"agree": 3, "disagree": 0}, "on_each_pair's_order": {"agree": 3, "disagree": 0}, "mean_difference": -2.09, "mean_absolute_difference_as_percent_of_the_mean_size": 55.1, "mean_absolute_difference_in_changes_between_members_as_percent_of_their_mean_size": 48.6}, "rev-vdW-DF2 against r²SCAN+rVV10": {"on_each_member's_sign": {"agree": 3, "disagree": 0}, "on_each_pair's_order": {"agree": 3, "disagree": 0}, "mean_difference": -0.567, "mean_absolute_difference_as_percent_of_the_mean_size": 15.0, "mean_absolute_difference_in_changes_between_members_as_percent_of_their_mean_size": 16.7}, "HSE06 against r²SCAN+rVV10": {"on_each_member's_sign": {"agree": 3, "disagree": 0}, "on_each_pair's_order": {"agree": 3, "disagree": 0}, "mean_difference": -1.12, "mean_absolute_difference_as_percent_of_the_mean_size": 29.6, "mean_absolute_difference_in_changes_between_members_as_percent_of_their_mean_size": 25.3}}}]}